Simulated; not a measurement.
{"formula": "RaSrMgSb2", "space_group": "Cmc2_1", "property": "Bader charges", "method": {"name": "r²SCAN+rVV10, with Bader's analysis of the density", "program": "our DFT code", "known_error": "In our tests on over 100 crystals, our DFT code's and VASP's mean charges of an element differed by 0.01 e in the median, and by about 0.3 e at most, in perchlorates, where our DFT code's match a calculation with all the electrons."}, "notes": ["A Bader charge is not an oxidation state: in a salt it's usually smaller, and in an alloy it also counts how the atoms share the space.", "Our own script averages the atoms' charges, and gives any maximum of the density on a bond between two like atoms of a non-metal or metalloid to those atoms.", "The values leave out spin–orbit coupling.", "The remaining notes are on the crystal's structure and ground state.", "Nearly all the compounds of Ra from which the hull is built are copies of like elements' compounds, so a missing competing phase is likelier than usual.", "Without spin–orbit coupling, a narrow gap in r²SCAN+rVV10 of a compound of Sb, Te, Hg or Tl can be too wide as well as too narrow.", "With spin–orbit coupling a gap in r²SCAN+rVV10 is usually too narrow, so it needn't be nearer the real one than the gap without."], "structure": {"cell": {"a": 4.902, "b": 19.067, "c": 7.797}, "sites": [["Ra", "4a", 0, 0.2006, 0], ["Sr", "4a", 0, 0.0229, 0.2905], ["Mg", "4a", 0, 0.4087, 0.1302], ["Sb", "4a", 0, 0.1616, 0.5407], ["Sb", "4a", 0, 0.4421, 0.504]], "relaxed_in": "r²SCAN+rVV10", "starting_structure": "a guess, made by putting other elements into another crystal's structure, with its cell estimated from like compounds, by learned potentials and a fit to DFT's volumes"}, "values": {"mean_charges_e": {"Ra": 1.36, "Sr": 1.37, "Mg": 1.5, "Sb": -2.11}, "mean_basin_volumes_Å3": {"Ra": 36.6, "Sr": 20.8, "Mg": 8.5, "Sb": 58.2}}, "ground_state": {"method": "r²SCAN+rVV10", "program": "our DFT code", "energy_above_hull_meV_per_atom": 0, "magnetic_order": "none"}, "run_times": {"this_property": ["Our DFT code, r²SCAN+rVV10 single point with Bader charges (10 atoms, 135 k-points): 82 s on 4 vCPUs (Intel Xeon)."]}}